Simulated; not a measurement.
{"formula": "Ga2P3O9F3", "space_group": "P6_3/m", "property": "orbital make-up of the electronic states", "method": {"name": "r²SCAN, with Löwdin's projections of the states", "program": "our DFT code", "known_error": "In our tests on 61 crystals, our DFT code and VASP agreed within 0.05 eV on a centre and 1 point on a share nine times in ten, but another choice of orbitals often changes a share by 10 to 60% of itself, and typically moves a centre by 0.1 eV, or by 0.3 for an early metal's d and 0.7 for a metal's p."}, "notes": ["Our DFT code projects the states on free atoms' orbitals, made orthogonal by Löwdin's method, and our own script averages over energy, so counts and shares are approximate.", "A shell's centre is the mean energy of the middle 80% of its filled states, over all its element's atoms, and its marks are the means around their 10% and 90% points. Its count includes its share of the bonds, so a formally empty shell has one too.", "What a shell has below the lowest energy that is counted, as in the 2s bands of N, O and F, is left out, so its count can be short.", "Energies are from the valence-band top, and states are counted down to −12 eV, or −17 for Ga 4s. A shell may have gaps between its marks, so its centre is a mean and needn't be a level. Weight in a distant band can pull a mark far out, and the centre too.", "The shares of the highest filled and the lowest empty state are means over any states that are degenerate with them. Those within 0.3 eV can differ, since a flatter band nearby can outweigh that state.", "The remaining notes are on the crystal's structure and ground state.", "The gap in r²SCAN is typically 20 to 30% too narrow, by our tests."], "caution": "Some of these results are doubtful; see the notes after them.", "structure": {"cell": {"a": 8.246, "c": 7.247}, "sites": [["Ga", "4f", "1/3", "2/3", 0.0495], ["P", "6h", 0.3742, 0.0435, 0.25], ["O", "6h", 0.1381, 0.5226, 0.25], ["O", "12i", 0.1533, 0.7039, 0.5744], ["F", "6h", 0.0253, 0.1893, 0.25]], "relaxed_in": "r²SCAN", "starting_structure": "a guess, made by putting other elements into another crystal's structure, and relaxing or resizing it with learned potentials"}, "values": {"filled_shells": {"Ga 4s": {"electrons_per_atom": 0.5, "centre_eV": -7.18, "lower_mark_eV": -9.3, "upper_mark_eV": -3.2}, "Ga 4p": {"electrons_per_atom": 0.8, "centre_eV": -4.96, "lower_mark_eV": -8.0, "upper_mark_eV": -2.1}, "P 3p": {"electrons_per_atom": 1.0, "centre_eV": -4.87, "lower_mark_eV": -6.9, "upper_mark_eV": -1.9}, "O 2p": {"electrons_per_atom": 5.0, "centre_eV": -2.39, "lower_mark_eV": -6.5, "upper_mark_eV": -0.3}, "F 2p": {"electrons_per_atom": 5.5, "centre_eV": -4.2, "lower_mark_eV": -7.0, "upper_mark_eV": -2.1}}, "shares_within_0.3_eV_of_the_valence_band_top_percent": {"O 2p": 95, "F 2p": 2, "the rest": 1}, "shares_within_0.3_eV_of_the_conduction_band_bottom_percent": {"Ga 4s": 43, "O 2p": 6, "F 2p": 3, "Ga 4p": 2, "P 3p": 1, "the rest": 46}, "shares_of_the_highest_filled_state_percent": {"O 2p": 98, "F 2p": 1, "the rest": 1}, "shares_of_the_lowest_empty_state_percent": {"Ga 4s": 44, "O 2p": 5, "F 2p": 3, "the rest": 48}}, "ground_state": {"method": "r²SCAN", "program": "our DFT code", "energy_above_hull_meV_per_atom": 0, "magnetic_order": "none"}, "notes_on_the_results": {"notes": ["The rest of the states lies in shells that aren't named, such as most elements' outer s, or in no orbital, as between the atoms. At the conduction-band bottom it is so large that the named shells are a poor description."]}, "run_times": {"this_property": ["Our DFT code, r²SCAN single point with density of states (34 atoms, 4×4×4 k-mesh, 8×8×8 k-mesh for the density of states): 34 s on 16 vCPUs (AMD EPYC)."]}}